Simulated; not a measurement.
{"material": "C2/m TaTe₂(20-1) on Pmn2₁ Cu₂MgSiS₄(010)", "family": "metals on semiconductors and insulators", "design": {"substrate": "Cu2MgSiS4", "film": "TaTe2", "fit": 1}, "method": "One abrupt interface between two stoichiometric slabs in vacuum, at 0 K, with the film strained to the substrate. Indices are on the axes of each space group's standard setting. Each crystal was relaxed beforehand in r²SCAN+rVV10 in VASP. The learned potential PET-MAD ranked its faces and endings, and with D3 chose the arrangement, and but for magnetic metals and some other magnets set the film's thinning and inner displacements and each slab's far face, which DFT holds as they are. r²SCAN+rVV10 in our DFT code (PAW, 480 eV, dipole correction) relaxed up to 6 Å on each side of the interface, and the same atoms of each slab alone, for up to three pairs of endings. The values are those of the pair with the highest work of separation less the cost of its two cuts, which is the potential's less what the bare slabs gain in DFT. Band edges are those of the unstrained bulk crystals in HSE06, plus any spin–orbit shift from r²SCAN in VASP, lined up by the atoms' potentials in each slab's middle, and followed to the interface along any field there.", "check_against_measurements": {"summary": "The barriers were compared with published measurements on 249 pairs, whatever face was measured and with a pair's two barriers related by its measured gap, and were 0.45 eV off for electrons and 0.53 for holes (root mean square), with the largest misses on wide gaps. Their differences between two substrates under one metal beat predicting none, though for electrons only narrowly without the gaps of over 5 eV, but those between two metals on one substrate didn't: they were 0.44 eV off against 0.38, though 70% of those measured at 0.2 eV or more had the right sign. The works were compared with those of 62 pairs, mostly from liquid drops on ceramics or glass and then raised by 28% (the median by which the solid metals' calculated surface energies exceed their liquids' measured surface tensions), and were 0.76 J/m² too high on average, most of all on nitrides, SiC and diamond, and their differences were worse than predicting none (1.04 against 0.54 J/m²). The dipole is unchecked. Where two metals' barriers were calculated to differ by 0.65 eV or more, the measured difference was typically a third of that, so a ranking of metals is the calculation's, and may not hold in real contacts. The 25 electron barriers that were calculated at 0.6 eV or less, with 1.5 eV or more for holes, were 0.5 eV too low on average. About a fifth of the library was added after this comparison: most of its magnets, ordered alloys and semimetals, every crystal of over 24 atoms, and those with Pr, Nd or a noble gas. Eleven electron barriers with those metals, seven of them Cr's, were then 0.77 eV off, or 0.43 without Cr on BN, which was 2.2 eV too low. Three more were stopped unfinished.", "properties": {"electron barrier": {"bar": "missed, with an error in a change of substrate of 0.63 eV, against a bar of 0.40 and 1.31 for predicting no change", "least_change_taken_as_resolved": "0.65 eV"}, "hole barrier": {"bar": "missed, with an error in a change of substrate of 0.80 eV, against a bar of 0.40 and 1.71 for predicting no change", "least_change_taken_as_resolved": "0.8 eV"}}, "failed": {"a barrier's change between two metals on one substrate": "an error of 0.44 eV, against a bar of 0.40 and 0.38 for predicting no change", "work of separation": "an error in a change of 1.04 J/m², against a bar of 0.45 and 0.54 for predicting no change"}}, "known_limit": "Against measurements of liquid metals on crystals with a gap, this method's works of separation did worse than predicting no change. They are those of ideal, clean faces, and can be many times the measured ones, above all on diamond, SiC and nitrides.", "warnings": ["Nothing tests how far the two crystals would react in time, or whether this interface could be grown. Other faces, endings or oxygen contents can give very different values."], "substrate": {"formula": "Cu2MgSiS4", "space_group": "Pmn2_1", "lattice_lengths_A": [7.507, 6.385, 6.154], "face": "(010)", "cells_in_the_ending": 1, "outer_planes_before_relaxing": "Cu₂S₂, MgSiS at 1.0 Å, S at 1.3 Å", "on_the_relaxed_bare_face": "each element's outermost atom lies at a depth of 0.0 Å for S, 0.7 Å for Cu, 1.0 Å for Si and 1.2 Å for Mg", "hse06_gap_eV": 3.11, "r2scan_rvv10_gap_without_spin_orbit_coupling_eV": 2.24, "spin_orbit_coupling_included": true, "bare_ionisation_energy_eV": 6.01, "bare_electron_affinity_eV": 2.91}, "film": {"formula": "TaTe2", "space_group": "C2/m", "lattice_lengths_A": [14.91, 3.671, 9.456], "face": "(20-1)", "cells_in_the_ending": 1, "outer_planes_before_relaxing": "Te₂, Te at 0.6 Å, Ta₃ at 2.0 Å", "on_the_relaxed_bare_face": "each element's outermost atom lies at a depth of 0.0 Å for Te and 2.0 Å for Ta", "note": "The lattice lengths are the unstrained crystal's, and the bare levels the strained film's.", "bare_work_function_eV": 4.96}, "fit": "4 cells of TaTe₂(20-1) on 3 of Cu₂MgSiS₄(010), with [1-12] along [101], in 138.6 Å² and 216 atoms; the film is strained by +1.2% and −3.6% in the plane and +1.4% along its normal", "values": {"electron_barrier_eV": 2.33, "hole_barrier_eV": 0.78, "work_of_separation_J_per_m2": 0.33, "shortest_distance_across_A": 2.68, "interface_dipole_eV": -0.27}, "standard_errors": {}, "definitions": {"electron_barrier_eV": "The substrate's conduction edge less the Fermi level.", "hole_barrier_eV": "The Fermi level less the substrate's valence edge.", "work_of_separation_J_per_m2": "The energy to part the interface into two relaxed slabs, with the film still strained.", "shortest_distance_across_A": "The shortest distance between an atom of the substrate and one of the film.", "interface_dipole_eV": "How far joining raises the film's levels against the substrate's, from where a common vacuum level puts them."}, "search": ["the learned potential PET-MAD, with D3's dispersion, relaxed 32 placings, and has a work of separation of 0.45 J/m² for this one", "Cu₂MgSiS₄ ends, before relaxing and in one cell of its face, in Cu₂S₂, MgSiS at 1.0 Å, S at 1.3 Å", "TaTe₂ ends, before relaxing and in one cell of its face, in Te₂, Te at 0.6 Å, Ta₃ at 2.0 Å"], "other_endings": [], "bonding": "shortest distance across 2.68 Å (Te–Cu, the film's atom first); contacts within 1.17 times their covalent radii and 0.7 Å of both atoms' shortest: Te–Cu 4.3 per nm² at 2.68–2.89 Å", "structure": {"cell_A": [[6.154, 7.507, 0.0], [-12.308, 7.507, 0.0], [0.0, 0.0, 44.8]], "symbols": "S S Cu Cu S Si Mg S S Mg Si S Cu Cu S S S S Cu Cu S Si Mg S S Mg Si S Cu Cu S S S S Cu Cu S Si Mg S S Mg Si S Cu Cu S S S S Cu Cu S Si Mg S S Mg Si S Cu Cu S S S S Cu Cu S Si Mg S S Mg Si S Cu Cu S S S S Cu Cu S Si Mg S S Mg Si S Cu Cu S S S S Cu Cu S Si Mg S S Mg Si S Cu Cu S S S S Cu Cu S Si Mg S S Mg Si S Cu Cu S S S S Cu Cu S Si Mg S S Mg Si S Cu Cu S S Te Te Te Ta Ta Ta Te Te Te Te Te Te Ta Ta Ta Te Te Te Te Te Te Ta Ta Ta Te Te Te Te Te Te Ta Ta Ta Te Te Te Te Te Te Ta Ta Ta Te Te Te Te Te Te Ta Ta Ta Te Te Te Te Te Te Ta Ta Ta Te Te Te Te Te Te Ta Ta Ta Te Te Te", "substrate_atoms": 144, "positions_from_the_learned_potential_A": [[-5.41, 9.23, 7.16], [-5.41, 13.29, 7.16], [-3.33, 9.37, 7.88], [-3.33, 13.15, 7.88], [-2.11, 7.5, 8.07], [-6.1, 7.51, 8.2], [-6.02, 11.26, 8.39], [-2.36, 11.26, 8.55], [-5.48, 7.51, 10.27], [-3.01, 7.51, 10.37], [-3.03, 11.26, 10.58], [-5.17, 11.26, 10.69], [0.01, 9.34, 11.45], [-6.15, 5.68, 11.45], [-2.26, 9.53, 11.58], [-8.42, 5.49, 11.58], [-5.35, 9.23, 13.62], [-5.35, 13.29, 13.62], [-3.08, 9.4, 13.73], [-3.08, 13.12, 13.73], [-2.09, 7.51, 14.54], [-6.11, 7.51, 14.65], [-6.09, 11.26, 14.79], [-2.39, 11.26, 14.89], [-5.47, 7.51, 16.69], [-3.02, 7.51, 16.78], [-3.03, 11.26, 16.93], [-5.17, 11.26, 17.03], [-0.01, 9.37, 17.85], [-6.16, 5.65, 17.85], [-2.28, 9.54, 17.95], [-8.43, 5.47, 17.95], [-5.37, 9.23, 20.02], [-5.37, 13.29, 20.03], [-3.1, 9.41, 20.1], [-3.1, 13.1, 20.1], [-2.11, 7.52, 20.88], [-6.13, 7.5, 21.03], [-6.1, 11.26, 21.21], [-2.42, 11.26, 21.23], [-5.48, 7.49, 23.08], [-3.03, 7.56, 23.12], [-3.02, 11.27, 23.29], [-5.17, 11.29, 23.46], [-0.08, 9.41, 24.31], [-6.25, 5.59, 24.05], [-2.32, 9.56, 24.32], [-8.49, 5.5, 24.28], [0.74, 1.72, 7.16], [0.74, 5.78, 7.16], [-9.49, 9.37, 7.88], [2.82, 5.64, 7.88], [-8.26, 7.5, 8.07], [-12.26, 7.51, 8.2], [0.13, 3.75, 8.39], [-8.51, 11.26, 8.55], [-11.63, 7.51, 10.27], [-9.17, 7.51, 10.37], [-9.19, 11.26, 10.58], [0.99, 3.75, 10.69], [-6.14, 9.34, 11.45], [-6.15, 13.19, 11.45], [-8.42, 9.53, 11.58], [3.89, 5.49, 11.58], [0.8, 1.72, 13.62], [0.8, 5.79, 13.62], [-9.24, 9.4, 13.73], [3.07, 5.61, 13.73], [-8.24, 7.51, 14.54], [-12.26, 7.51, 14.65], [0.06, 3.75, 14.79], [-8.55, 11.26, 14.89], [-11.62, 7.51, 16.69], [-9.17, 7.51, 16.78], [-9.18, 11.26, 16.93], [0.99, 3.75, 17.03], [-6.16, 9.37, 17.85], [-6.16, 13.16, 17.85], [-8.43, 9.54, 17.95], [3.88, 5.47, 17.95], [0.79, 1.7, 20.03], [0.78, 5.81, 20.04], [-9.26, 9.4, 20.1], [3.04, 5.63, 20.09], [-8.25, 7.5, 20.85], [-6.14, 15.0, 21.06], [0.01, 3.75, 21.15], [-8.55, 11.28, 21.16], [-11.64, 7.47, 23.12], [-9.2, 7.48, 23.08], [-9.16, 11.28, 23.21], [1.0, 3.75, 23.38], [-6.24, 9.4, 24.03], [-6.23, 13.11, 24.27], [-8.46, 9.53, 24.16], [3.84, 5.48, 24.24], [0.74, 9.23, 7.16], [-5.41, 5.78, 7.16], [2.82, 9.37, 7.88], [-3.33, 5.64, 7.88], [4.04, 7.5, 8.07], [0.05, 7.51, 8.2], [-6.02, 3.75, 8.39], [-2.36, 3.75, 8.55], [0.68, 7.51, 10.27], [3.14, 7.51, 10.37], [-3.03, 3.75, 10.58], [-5.17, 3.75, 10.69], [0.01, 1.83, 11.45], [0.01, 5.68, 11.45], [-2.26, 2.02, 11.58], [-2.26, 5.49, 11.58], [0.8, 9.23, 13.62], [-5.35, 5.79, 13.62], [-3.08, 1.9, 13.73], [-3.08, 5.61, 13.73], [4.06, 7.51, 14.54], [0.05, 7.51, 14.65], [-6.09, 3.75, 14.79], [-2.39, 3.75, 14.89], [0.69, 7.51, 16.69], [3.14, 7.51, 16.78], [-3.03, 3.75, 16.93], [-5.17, 3.75, 17.03], [-0.01, 1.86, 17.85], [-0.01, 5.65, 17.85], [-2.28, 2.03, 17.95], [-2.28, 5.47, 17.95], [0.77, 9.23, 20.03], [-5.37, 5.78, 20.02], [3.04, 9.37, 20.08], [-3.1, 5.62, 20.1], [4.05, 7.5, 20.88], [0.01, 7.52, 21.07], [-6.13, 3.76, 21.2], [-2.44, 3.73, 21.16], [0.65, 7.55, 23.14], [3.11, 7.5, 23.12], [-3.03, 3.73, 23.22], [-5.18, 3.71, 23.44], [-0.09, 1.89, 24.04], [-0.09, 5.6, 24.0], [-2.32, 2.02, 24.23], [-2.32, 5.48, 24.14], [1.44, 3.72, 37.64], [1.36, 7.36, 37.6], [-1.67, 1.83, 37.13], [-0.43, 4.07, 35.7], [2.4, 5.57, 35.65], [2.15, 8.93, 35.58], [-2.76, 3.67, 34.19], [0.37, 5.66, 33.7], [3.35, 7.4, 33.64], [-1.74, 1.85, 30.76], [1.22, 3.66, 30.87], [1.2, 7.48, 30.41], [2.55, 9.47, 28.79], [-4.08, 5.81, 28.84], [1.94, 5.29, 28.84], [3.27, 7.36, 27.21], [-2.85, 3.84, 27.09], [0.13, 5.54, 26.83], [-7.79, 9.35, 37.64], [4.44, 5.49, 37.6], [-10.9, 7.46, 37.13], [-9.66, 9.7, 35.7], [-6.83, 11.2, 35.65], [5.23, 7.05, 35.58], [0.32, 1.79, 34.19], [-8.87, 11.29, 33.7], [-5.89, 13.03, 33.64], [-11.04, 7.53, 30.78], [-8.03, 9.22, 30.61], [4.37, 5.61, 30.25], [5.56, 7.83, 28.77], [-0.61, 3.52, 28.76], [-7.09, 10.86, 28.75], [-5.96, 13.09, 27.12], [0.23, 1.86, 26.72], [-9.14, 11.19, 26.99], [-4.71, 7.47, 37.64], [-4.79, 11.12, 37.6], [-7.83, 5.58, 37.13], [-6.59, 7.83, 35.7], [-3.75, 9.33, 35.65], [-4.0, 12.68, 35.58], [-8.91, 7.42, 34.19], [-5.79, 9.42, 33.7], [-2.81, 11.16, 33.64], [-7.92, 5.64, 30.73], [-4.93, 7.45, 30.89], [-4.87, 11.23, 30.33], [-3.75, 13.49, 28.84], [-10.29, 9.44, 28.84], [-4.12, 8.95, 28.81], [-2.94, 11.21, 27.38], [-8.97, 7.62, 27.01], [-5.97, 9.27, 26.82], [-1.63, 5.6, 37.64], [-1.71, 9.24, 37.6], [-4.75, 3.7, 37.13], [-3.51, 5.95, 35.7], [-0.67, 7.45, 35.65], [-0.92, 10.81, 35.58], [-5.84, 5.54, 34.19], [-2.71, 7.54, 33.7], [0.27, 9.28, 33.64], [-4.82, 3.74, 30.66], [-1.89, 5.46, 30.6], [-1.77, 9.42, 30.26], [-6.73, 4.13, 28.77], [-6.76, 7.33, 28.78], [-1.02, 7.17, 28.75], [0.2, 9.35, 27.14], [-5.91, 5.66, 26.73], [-2.95, 7.45, 26.86]], "relaxed_positions_A": [[-5.41, 9.23, 7.16], [-5.41, 13.29, 7.16], [-3.33, 9.37, 7.88], [-3.33, 13.15, 7.88], [-2.11, 7.5, 8.07], [-6.1, 7.51, 8.2], [-6.02, 11.26, 8.39], [-2.36, 11.26, 8.55], [-5.48, 7.51, 10.27], [-3.01, 7.51, 10.37], [-3.03, 11.26, 10.58], [-5.17, 11.26, 10.69], [0.01, 9.34, 11.45], [-6.15, 5.68, 11.45], [-2.26, 9.53, 11.58], [-8.42, 5.49, 11.58], [-5.35, 9.23, 13.62], [-5.35, 13.29, 13.62], [-3.08, 9.4, 13.73], [-3.08, 13.12, 13.73], [-2.09, 7.51, 14.54], [-6.11, 7.51, 14.65], [-6.09, 11.26, 14.79], [-2.39, 11.26, 14.89], [-5.47, 7.51, 16.69], [-3.02, 7.51, 16.78], [-3.03, 11.26, 16.93], [-5.17, 11.26, 17.03], [-0.01, 9.37, 17.85], [-6.16, 5.65, 17.85], [-2.28, 9.54, 17.95], [-8.43, 5.47, 17.95], [-5.37, 9.24, 20.03], [-5.37, 13.29, 20.03], [-3.1, 9.4, 20.1], [-3.11, 13.12, 20.1], [-2.11, 7.52, 20.9], [-6.13, 7.51, 21.03], [-6.1, 11.26, 21.23], [-2.44, 11.26, 21.24], [-5.48, 7.5, 23.09], [-3.02, 7.56, 23.14], [-3.02, 11.27, 23.31], [-5.17, 11.29, 23.5], [-0.06, 9.41, 24.38], [-6.24, 5.6, 24.09], [-2.31, 9.56, 24.33], [-8.49, 5.5, 24.29], [0.74, 1.72, 7.16], [0.74, 5.78, 7.16], [-9.49, 9.37, 7.88], [2.82, 5.64, 7.88], [-8.26, 7.5, 8.07], [-12.26, 7.51, 8.2], [0.13, 3.75, 8.39], [-8.51, 11.26, 8.55], [-11.63, 7.51, 10.27], [-9.17, 7.51, 10.37], [-9.19, 11.26, 10.58], [0.99, 3.75, 10.69], [-6.14, 9.34, 11.45], [-6.15, 13.19, 11.45], [-8.42, 9.53, 11.58], [3.89, 5.49, 11.58], [0.8, 1.72, 13.62], [0.8, 5.79, 13.62], [-9.24, 9.4, 13.73], [3.07, 5.61, 13.73], [-8.24, 7.51, 14.54], [-12.26, 7.51, 14.65], [0.06, 3.75, 14.79], [-8.55, 11.26, 14.89], [-11.62, 7.51, 16.69], [-9.17, 7.51, 16.78], [-9.18, 11.26, 16.93], [0.99, 3.75, 17.03], [-6.16, 9.37, 17.85], [-6.16, 13.16, 17.85], [-8.43, 9.54, 17.95], [3.88, 5.47, 17.95], [0.78, 1.7, 20.04], [0.78, 5.8, 20.04], [-9.26, 9.4, 20.1], [3.04, 5.64, 20.08], [-8.25, 7.51, 20.87], [-6.14, 15.0, 21.07], [0.01, 3.75, 21.17], [-8.56, 11.28, 21.18], [-11.66, 7.47, 23.13], [-9.21, 7.49, 23.09], [-9.16, 11.28, 23.23], [1.0, 3.76, 23.41], [-6.22, 9.39, 24.11], [-6.21, 13.12, 24.37], [-8.46, 9.53, 24.17], [3.85, 5.49, 24.27], [0.74, 9.23, 7.16], [-5.41, 5.78, 7.16], [2.82, 9.37, 7.88], [-3.33, 5.64, 7.88], [4.04, 7.5, 8.07], [0.05, 7.51, 8.2], [-6.02, 3.75, 8.39], [-2.36, 3.75, 8.55], [0.68, 7.51, 10.27], [3.14, 7.51, 10.37], [-3.03, 3.75, 10.58], [-5.17, 3.75, 10.69], [0.01, 1.83, 11.45], [0.01, 5.68, 11.45], [-2.26, 2.02, 11.58], [-2.26, 5.49, 11.58], [0.8, 9.23, 13.62], [-5.35, 5.79, 13.62], [-3.08, 1.9, 13.73], [-3.08, 5.61, 13.73], [4.06, 7.51, 14.54], [0.05, 7.51, 14.65], [-6.09, 3.75, 14.79], [-2.39, 3.75, 14.89], [0.69, 7.51, 16.69], [3.14, 7.51, 16.78], [-3.03, 3.75, 16.93], [-5.17, 3.75, 17.03], [-0.01, 1.86, 17.85], [-0.01, 5.65, 17.85], [-2.28, 2.03, 17.95], [-2.28, 5.47, 17.95], [0.78, 9.23, 20.03], [-5.37, 5.78, 20.02], [3.04, 9.37, 20.08], [-3.1, 5.63, 20.09], [4.04, 7.51, 20.9], [0.02, 7.52, 21.08], [-6.14, 3.75, 21.2], [-2.44, 3.74, 21.18], [0.65, 7.54, 23.15], [3.11, 7.51, 23.14], [-3.04, 3.74, 23.23], [-5.19, 3.71, 23.45], [-0.09, 1.9, 24.09], [-0.08, 5.6, 24.11], [-2.33, 2.03, 24.26], [-2.32, 5.48, 24.18], [1.45, 3.65, 37.72], [1.37, 7.29, 37.68], [-1.67, 1.76, 37.21], [-0.43, 4.0, 35.78], [2.41, 5.5, 35.72], [2.16, 8.86, 35.66], [-2.75, 3.6, 34.26], [0.37, 5.59, 33.78], [3.35, 7.33, 33.72], [-1.73, 1.9, 30.85], [1.3, 3.72, 30.94], [1.25, 7.48, 30.4], [2.49, 9.63, 28.93], [-4.12, 5.8, 28.88], [2.07, 5.27, 28.88], [3.25, 7.44, 27.33], [-2.81, 3.85, 27.15], [0.19, 5.55, 26.89], [-7.78, 9.28, 37.72], [4.45, 5.42, 37.68], [-10.9, 7.39, 37.21], [-9.66, 9.63, 35.78], [-6.82, 11.13, 35.72], [5.24, 6.98, 35.66], [0.32, 1.72, 34.26], [-8.86, 11.22, 33.78], [-5.88, 12.96, 33.72], [-10.99, 7.56, 30.82], [-7.99, 9.24, 30.62], [4.42, 5.65, 30.32], [5.56, 7.86, 28.86], [-0.51, 3.51, 28.84], [-7.13, 10.89, 28.74], [-5.94, 13.12, 27.24], [0.24, 1.81, 26.75], [-9.11, 11.19, 26.94], [-4.7, 7.4, 37.72], [-4.78, 11.05, 37.68], [-7.82, 5.51, 37.21], [-6.58, 7.76, 35.78], [-3.74, 9.26, 35.72], [-3.99, 12.61, 35.66], [-8.91, 7.35, 34.26], [-5.78, 9.35, 33.78], [-2.8, 11.09, 33.72], [-7.87, 5.66, 30.84], [-4.86, 7.49, 30.96], [-4.87, 11.25, 30.34], [-3.65, 13.45, 28.93], [-10.29, 9.52, 28.88], [-4.08, 8.98, 28.87], [-2.91, 11.21, 27.4], [-8.96, 7.61, 27.1], [-5.94, 9.26, 26.85], [-1.63, 5.53, 37.72], [-1.71, 9.17, 37.68], [-4.74, 3.63, 37.21], [-3.5, 5.88, 35.78], [-0.67, 7.38, 35.72], [-0.92, 10.74, 35.66], [-5.83, 5.47, 34.26], [-2.7, 7.47, 33.78], [0.28, 9.21, 33.72], [-4.83, 3.81, 30.8], [-1.84, 5.47, 30.63], [-1.74, 9.42, 30.32], [-6.73, 4.13, 28.84], [-6.67, 7.3, 28.85], [-1.03, 7.17, 28.78], [0.22, 9.35, 27.24], [-5.9, 5.62, 26.75], [-2.95, 7.44, 26.88]], "largest_force_eV_per_A": 0.078}, "run_times": ["structure search with the learned potential PET-MAD and D3 (216 atoms): 305 s on 16 vCPUs (AMD EPYC).", "r²SCAN+rVV10 potentials and edges of a bulk crystal in our DFT code (16 atoms): 19 s on 16 vCPUs (Intel Xeon).", "HSE06 band edges of a bulk crystal in our DFT code (16 atoms): 22 s on 16 vCPUs (Intel Xeon).", "r²SCAN+rVV10 relaxation of a slab in our DFT code, 3 runs (72 to 216 atoms): 184 to 2,428 s each on 16 vCPUs (Intel Xeon).", "r²SCAN+rVV10 single point of a slab in our DFT code, 3 runs (72 to 216 atoms): 54 to 606 s each on 16 vCPUs (AMD EPYC, Intel Xeon)."]}